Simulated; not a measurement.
{"formula": "Y2WC2", "space_group": "P4_2/mnm", "property": "Bader charges", "method": {"name": "r²SCAN, with Bader's analysis of the density", "program": "our DFT code", "known_error": "In our tests on over 100 crystals, our DFT code's and VASP's mean charges of an element differed by 0.01 e in the median, and by about 0.3 e at most, in perchlorates, where our DFT code's match a calculation with all the electrons."}, "notes": ["A Bader charge is not an oxidation state: in a salt it's usually smaller, and in an alloy it also counts how the atoms share the space.", "Our own script averages the atoms' charges, and gives any maximum of the density on a bond between two like atoms of a non-metal or metalloid to those atoms.", "Electrons between the atoms, as in an electride, count as an atom's unless the density has a maximum there.", "The values leave out spin–orbit coupling."], "structure": {"cell": {"a": 5.727, "c": 9.893}, "sites": [["Y", "8j", 0.1996, 0.1996, 0.3425], ["W", "4f", 0.1778, 0.1778, 0], ["C", "4c", 0, 0.5, 0], ["C", "4e", 0, 0, 0.1526]], "relaxed_in": "r²SCAN", "starting_structure": "a guess, made by putting other elements into another crystal's structure, and relaxing or resizing it with learned potentials"}, "values": {"mean_charges_e": {"Y": 1.57, "W": 0.72, "C": -1.93}, "mean_basin_volumes_Å3": {"Y": 15.7, "W": 19.3, "C": 15.2}}, "ground_state": {"method": "r²SCAN", "program": "our DFT code", "energy_above_hull_meV_per_atom": 0, "magnetic_order": "none"}, "run_times": {"this_property": ["Our DFT code, r²SCAN single point with Bader charges (20 atoms, 294 k-points): 17 s on 16 vCPUs (AMD EPYC)."]}}